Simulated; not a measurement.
{"property": "local vibrational modes of a defect", "host": "monoclinic HfO₂", "formula": "HfO2", "defect": "C on a site of O paired with Si on a site of Hf", "symbol": "C_O–Si_Hf", "charge": "+2", "space_group_of_the_host": "P2_1/c", "series": ["Local modes of C on a site of O paired with another defect, in monoclinic HfO₂", "Local modes of C_O–Si_Hf in monoclinic HfO₂, by charge", "Local modes of C_O–Si_Hf(+2) across hosts"], "method": "Every value is calculated by DFT, and not measured, in the plane-wave PAW program VASP 6.6.1, and is in the meta-GGA r²SCAN unless it's under another method's name. The cell has 96 sites, on the lattice of r²SCAN in our DFT code, with one mean-value k-point, a cutoff of 500 eV and the PAW files C_GW_new, Hf_sv_GW, O_GW_new and Si. Its charge has a uniform background, and its forces no correction for that. Each run began with a rough one in PBEsol, from neutral atoms, whose mismatch in charge can set off a BRMIX warning there. The form and spin that it starts from were the lowest at this charge in HSE06, in a search of many sites, shapes and spins in our DFT code, on an earlier build, in which this charge is stable for some Fermi levels. That leaves out states whose carrier spreads into the host's bands. Such a search misses a lower form in about 4% of cases. r²SCAN relaxed that start, and moved each light atom (C#2 and Si#1) by ±0.02 Å along three axes. The other force constants began as the perfect supercell's in r²SCAN, with guessed springs for new bonds. Those that a local mode needs were then calculated, by further moves along it, until at least 95% of it lay along calculated moves. That analysis is by our own code. To compare methods, the screened hybrid HSE06 and the GGAs PBEsol and RPBE were each set to relax the defect in that cell, and to move it there along the highest of those modes, up to three (only the highest of a degenerate set), allowing for a small change in their shape. All keep that one lattice. Each method's own would change its values. There is no dispersion term, spin–orbit coupling, temperature or zero-point expansion of the lattice.", "lab_check": "For modes of heavier atoms, r²SCAN passed a check against 45 measured lines in semiconductors, with none in an oxide. It found no mode for one. Its harmonic values of the rest were 2.0% off on average and 9% at worst, and its changes between defects in one host were 8% off, with the right sign in 269 of the 270 that were over 3%. HSE06 was about 2% off, and PBEsol and RPBE 3 to 4% too low. Over both H and heavier atoms, 45 isotope shifts were 4.6% off. Most of the measured lines were read in abstracts, reviews and tables, and no mode in a gap of the host's bands was among them.", "known_error": "In 95 defects in oxides, nitrides and other crystals with wide gaps, a cell of about twice this size changed local modes by 0.5% on average and 2.6% at most, but for one that relaxed otherwise. A 2×2×2 k-mesh changed those of about 120 defects by 0.2% on average and 3% at most. Harder PAW files at 950 eV changed 115 defects' modes by 0.5% on average and 7% at most. Moving every atom changed three defects' by at most 0.2%. A mode near a band's edge can count as local in one cell and not in another, and one can be missed if it's weakly localised, above all in a gap, or if it lies mostly on a displaced neighbour. Under 1,000 cm⁻¹ HSE06's values, which come from its forces, are now and then rough. ", "definitions": "A local mode here lies outside the perfect crystal's phonon bands (over 1% above their top, or in a gap and 2.5% clear of them), and has at least 30% of its kinetic energy on the light atoms and their neighbours. The defect's other atoms may have modes of their own, which are given apart, and only where they were calculated and lie over 2% above the bands. The point group is that of the atoms within about 3 Å of the defect, to 0.05 Å. Modes that it makes degenerate are given as one, at their mean, since the cell's shape and its k-points can split them, and can lower the point group too. Wavenumbers are harmonic unless they're called anharmonic, and are for each element's commonest isotope. Whether a mode shows in infrared absorption or Raman scattering isn't calculated. A light atom's force constants and own wavenumbers are with every other atom held, along its three principal axes, and aren't lines of a spectrum. Its quartiles are those of the wavenumbers among which its kinetic energy along that axis is shared once all atoms move. Inside the host's bands these are rough, since they rest mostly on the perfect crystal's force constants, and are no sharp lines. A small v is a vacancy.", "structure_in_r²SCAN": {"shape": "One Si lies 0.70 Å from a 7-fold site of Hf, with 4 O at 1.73 to 1.86 Å and 1 C at 1.84 Å. One C lies between the sites, with 2 O at 1.43 to 1.48 Å, 1 Si at 1.84 Å and 1 Hf at 2.41 Å. A 3-fold site of O is empty, 2.59 Å from the Si and 1.53 Å from the C. Those two atoms are 1.84 Å apart.", "point_group": "C1", "atoms_Å": {"Si#1": "0.000 0.000 0.000", "C#2": "-1.732 0.483 -0.407", "O#3": "-2.062 1.521 0.525", "O#4": "-1.588 1.083 -1.751", "O#5": "0.129 -1.214 1.221", "O#6": "0.908 1.151 -0.991", "O#7": "0.411 -1.270 -1.211", "O#8": "0.416 1.142 1.413", "Hf#9": "-3.140 -0.165 -2.253"}, "largest_force_left_eV/Å": 0.003}, "electrons_in_r²SCAN": {"net_spin_μB": 0, "least_gap_within_one_spin_at_the_k_point_eV": 3.05, "energies_of_other_net_spins_above_it_unrelaxed_eV": {"2 μB": 3.37}}, "top_of_the_host's_phonon_bands_in_r²SCAN": "820 cm⁻¹, from the force constants of a perfect cell of 144 sites. Those lack the long-range field of the longest longitudinal optical waves, which may lie higher, or in a gap. Without that field a gap among the optical bands can also close, and a mode in it then isn't listed.", "local_modes": [{"r²SCAN_wavenumber_cm⁻¹": 1033, "degeneracy": 1, "lies": "26% above the host's phonon bands", "shares_of_its_kinetic_energy": {"C#2": 0.67, "O#3": 0.18, "Si#1": 0.08, "O#4": 0.06}, "moves_for_a_longest_of_1": {"Si#1": "0.22 -0.04 0.05", "C#2": "-0.73 0.68 -0.11", "O#3": "0.22 -0.35 -0.16", "O#4": "-0.01 -0.18 0.18", "O#5": "-0.03 0.04 -0.04"}, "changes_of_bonds_with_those_moves": {"C#2–O#3": -1.0, "C#2–O#4": -0.54, "Si#1–C#2": 1.11, "C#2–Hf#9": -0.33, "Si#1–O#5": -0.14}, "isotopes_in_r²SCAN": [{"change": "¹³C in place of ¹²C at C#2", "wavenumber_cm⁻¹": 1007, "shift_cm⁻¹": -26.5}, {"change": "³⁰Si in place of ²⁸Si at Si#1", "wavenumber_cm⁻¹": 1030, "shift_cm⁻¹": -2.7}, {"change": "¹⁸O in place of ¹⁶O at O#3", "wavenumber_cm⁻¹": 1024, "shift_cm⁻¹": -9.4}], "by_method_cm⁻¹": {"r²SCAN": 1033, "HSE06": 1059, "PBEsol": 1022, "RPBE": 1020}, "methods'_range_as_%_of_their_mean": 3.8}, {"r²SCAN_wavenumber_cm⁻¹": 861, "degeneracy": 1, "lies": "5% above the host's phonon bands, but so near them that the longest longitudinal optical waves, which the cell lacks, may reach it", "shares_of_its_kinetic_energy": {"C#2": 0.5, "O#3": 0.29, "Si#1": 0.08}, "moves_for_a_longest_of_1": {"Si#1": "0.24 -0.11 0.02", "C#2": "-0.48 -0.35 -0.80", "O#3": "-0.19 0.47 0.43", "O#4": "0.02 -0.08 0.10", "O#5": "-0.04 0.06 -0.04", "O#7": "-0.06 0.04 0.03", "O#8": "-0.05 0.05 0.05"}, "changes_of_bonds_with_those_moves": {"C#2–O#3": 1.32, "C#2–O#4": -0.66, "Si#1–C#2": 0.8, "C#2–Hf#9": -1.0, "Si#1–O#5": -0.19, "Si#1–O#7": -0.18}, "isotopes_in_r²SCAN": [{"change": "¹³C in place of ¹²C at C#2", "wavenumber_cm⁻¹": 844, "shift_cm⁻¹": -16.1}, {"change": "³⁰Si in place of ²⁸Si at Si#1", "wavenumber_cm⁻¹": 858, "shift_cm⁻¹": -2.3}, {"change": "¹⁸O in place of ¹⁶O at O#3", "wavenumber_cm⁻¹": 846, "shift_cm⁻¹": -14.2}], "by_method_cm⁻¹": {"r²SCAN": 861, "HSE06": 902, "PBEsol": 866, "RPBE": 858}, "methods'_range_as_%_of_their_mean": 5.0}], "light_atoms_in_r²SCAN": [{"atom": "C#2", "neighbours_Å": {"O#3": 1.434, "O#4": 1.48, "Si#1": 1.843, "Hf#9": 2.411}, "principal_axes": [{"axis": "-0.79 0.58 -0.19", "force_constant_eV/Å²": 36.1, "own_wavenumber_cm⁻¹": 904, "quartiles_cm⁻¹": [710, 1030, 1030]}, {"axis": "0.26 0.61 0.75", "force_constant_eV/Å²": 22.5, "own_wavenumber_cm⁻¹": 714, "quartiles_cm⁻¹": [580, 750, 860]}, {"axis": "0.55 0.55 -0.63", "force_constant_eV/Å²": 15.9, "own_wavenumber_cm⁻¹": 601, "quartiles_cm⁻¹": [430, 580, 730]}]}, {"atom": "Si#1", "neighbours_Å": {"O#5": 1.727, "O#6": 1.769, "O#7": 1.803, "C#2": 1.843, "O#8": 1.863}, "principal_axes": [{"axis": "-0.71 0.58 -0.41", "force_constant_eV/Å²": 38.3, "own_wavenumber_cm⁻¹": 610, "quartiles_cm⁻¹": [420, 550, 750]}, {"axis": "0.69 0.43 -0.58", "force_constant_eV/Å²": 29.0, "own_wavenumber_cm⁻¹": 531, "quartiles_cm⁻¹": [320, 520, 640]}, {"axis": "0.16 0.69 0.70", "force_constant_eV/Å²": 18.7, "own_wavenumber_cm⁻¹": 426, "quartiles_cm⁻¹": [330, 400, 480]}]}], "bonds_by_method_Å": {"mean from C#2 to O#3 and O#4": {"r²SCAN": 1.457, "HSE06": 1.443, "PBEsol": 1.445, "RPBE": 1.46}, "mean from Si#1 to O#5 and O#6": {"r²SCAN": 1.748, "HSE06": 1.739, "PBEsol": 1.761, "RPBE": 1.765}}, "host_crystal": {"primitive_cell_Å": ["5.1136 0.0000 -0.0068", "0.0000 5.1816 0.0000", "-0.8647 0.0000 5.2237"], "supercell_matrices": {"96 sites": [[0, 0, -2], [2, 0, 1], [-1, -2, 0]]}}, "run_times": ["r²SCAN relaxation, force constants and local modes, in VASP, in the small cell (96 atoms): 2,415 s on 32 vCPUs (AMD EPYC).", "HSE06 relaxation and displacements, in VASP, in the small cell (96 atoms): 4,080 s on 32 vCPUs (Intel Xeon).", "PBEsol relaxation and displacements, in VASP, in the small cell (96 atoms): 1,096 s on 16 vCPUs (AMD EPYC).", "RPBE relaxation and displacements, in VASP, in the small cell (96 atoms): 1,381 s on 16 vCPUs (AMD EPYC).", "r²SCAN single point at another spin, in VASP, in the small cell (96 atoms): 192 s on 32 vCPUs (Intel Xeon)."]}